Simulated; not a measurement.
{"formula": "SrMg3(P2O7)2", "space_group": "P2_1/c", "property": "phonon spectrum", "method": {"name": "harmonic phonons by finite displacements in r²SCAN", "program": "The DFT code for the forces and phonopy 4.13 for the interpolation, with our own scripts for the force constants and sums", "known_error": "In our tests of r²SCAN on insulators without moments, the highest optical frequency at Γ, without any longitudinal shift, was typically 1.3% from the measured one (91 crystals) and the entropy at 298 K 1.2% (62), with nine in ten within about 6 and 4%, but one soft polar mode was 30% too low."}, "notes": ["The force constants are from frozen waves at 8 distinct wavevectors, on a superlattice that is at least 14 Å across.", "The LO–TO splitting is from Born charges and ε∞ found by perturbation theory with r²SCAN.", "The optical frequencies at Γ are without the shift of the longitudinal modes.", "The sums over the modes are given whether or not the crystal survives to each temperature, and leave out anharmonicity and thermal expansion.", "An instability between the calculated wavevectors could be missed, as could a weak one to a uniform strain.", "The Debye temperature is that of a Debye spectrum with the same mean frequency, and can lie far from the usual one, which rests on the sound waves.", "The dispersion's lines are in the reciprocal axes of the conventional cell, and run from Γ up to the wave that doubles the primitive cell. A point with * is interpolated, which is least sure for the lowest branches, and can make a real mode imaginary. At ζ = 0 the longitudinal modes have their shift for that direction. Only the lowest and the highest modes are listed, and … stands for the rest.", "Wavevectors q are in the reciprocal axes of the conventional cell.", "The remaining notes are on the crystal's structure and ground state.", "The gap in r²SCAN is typically 20 to 30% too narrow, by our tests."], "structure": {"cell": {"a": 7.48, "b": 7.68, "c": 9.501, "beta": 112.17}, "sites": [["Sr", "2a", 0, 0, 0], ["Mg", "2b", 0.5, 0, 0], ["Mg", "4e", 0.3157, 0.124, 0.4719], ["P", "4e", 0.1046, 0.0586, 0.7015], ["P", "4e", 0.3873, 0.7048, 0.194], ["O", "4e", 0.0981, 0.5203, 0.8074], ["O", "4e", 0.1271, 0.1794, 0.5841], ["O", "4e", 0.1799, 0.6302, 0.1771], ["O", "4e", 0.2337, 0.1174, 0.8641], ["O", "4e", 0.3442, 0.6231, 0.6111], ["O", "4e", 0.4712, 0.5771, 0.1129], ["O", "4e", 0.4964, 0.711, 0.3648]], "relaxed_in": "r²SCAN", "starting_structure": "a guess, made by putting other elements into another crystal's structure, and relaxing or resizing it with learned potentials"}, "values": {"has_imaginary_modes": false, "highest_frequency_cm-1": 1249, "optical_frequencies_at_gamma_cm-1": [88, 93, 110, 110, 115, 124, 126, 142, 148, 152, 153, 157, 158, 159, 165, 168, 179, 180, 181, 191, 193, 195, 201, 208, 213, 220, 221, 224, 230, 237, 237, 237, 239, 250, 253, 255, 261, 262, 265, 270, 271, 283, 294, 295, 296, 301, 308, 311, 317, 322, 330, 330, 338, 346, 348, 360, 370, 370, 370, 376, 377, 381, 388, 390, 403, 405, 415, 415, 430, 453, 465, 479, 480, 481, 486, 493, 504, 522, 523, 525, 527, 538, 542, 544, 546, 562, 567, 573, 573, 587, 588, 591, 594, 614, 622, 633, 638, 740, 746, 752, 752, 935, 936, 945, 951, 1000, 1002, 1020, 1028, 1039, 1045, 1049, 1055, 1070, 1076, 1082, 1084, 1112, 1115, 1123, 1146, 1153, 1158, 1158, 1158, 1183, 1183, 1189, 1236], "highest_longitudinal_frequency_at_gamma_cm-1": 1249, "frequencies_at_zone_boundary_cm-1": {"q = (0, 0, 1/2)": [71, 71, 75, 75, 108, 108, 110, 110, 130, 130, 145, 145, 148, 148, 158, 158, 162, 162, 170, 170, 175, 175, 179, 179, 206, 206, 215, 215, 219, 219, 223, 223, 228, 228, 245, 245, 247, 247, 258, 258, 262, 262, 276, 276, 287, 287, 294, 294, 307, 307, 314, 314, 325, 325, 339, 339, 355, 355, 369, 369, 376, 376, 391, 391, 392, 392, 400, 400, 405, 405, 429, 429, 460, 460, 479, 479, 488, 488, 496, 496, 522, 522, 525, 525, 538, 538, 551, 551, 562, 562, 581, 581, 589, 589, 590, 590, 617, 617, 636, 636, 742, 742, 754, 754, 932, 932, 953, 953, 1011, 1011, 1023, 1023, 1043, 1043, 1048, 1048, 1075, 1075, 1086, 1086, 1117, 1117, 1142, 1142, 1156, 1156, 1166, 1166, 1181, 1181, 1238, 1238], "q = (0, 1/2, 0)": [75, 75, 86, 86, 98, 98, 105, 105, 128, 128, 143, 143, 148, 148, 153, 153, 157, 157, 175, 175, 180, 180, 197, 197, 203, 203, 216, 216, 219, 219, 226, 226, 233, 233, 236, 236, 251, 251, 261, 261, 266, 266, 276, 276, 282, 282, 293, 293, 311, 311, 322, 322, 328, 328, 328, 328, 350, 350, 357, 357, 373, 373, 382, 382, 384, 384, 400, 400, 412, 412, 423, 423, 467, 467, 472, 472, 490, 490, 493, 493, 521, 521, 525, 525, 543, 543, 545, 545, 573, 573, 577, 577, 588, 588, 596, 596, 628, 628, 635, 635, 746, 746, 751, 751, 935, 935, 961, 961, 1002, 1002, 1024, 1024, 1044, 1044, 1054, 1054, 1075, 1075, 1084, 1084, 1114, 1114, 1138, 1138, 1163, 1163, 1166, 1166, 1189, 1189, 1222, 1222], "q = (1/2, 0, 1/2)": [81, 81, 87, 87, 115, 115, 121, 121, 126, 126, 132, 132, 141, 141, 147, 147, 161, 161, 170, 170, 172, 172, 191, 191, 209, 209, 221, 221, 226, 226, 231, 231, 237, 237, 242, 242, 250, 250, 252, 252, 265, 265, 274, 274, 284, 284, 293, 293, 299, 299, 309, 309, 324, 324, 332, 332, 351, 351, 361, 361, 369, 369, 390, 390, 394, 394, 400, 400, 405, 405, 428, 428, 457, 457, 479, 479, 482, 482, 496, 496, 524, 524, 525, 525, 536, 536, 554, 554, 572, 572, 573, 573, 592, 592, 610, 610, 616, 616, 637, 637, 738, 738, 758, 758, 934, 934, 965, 965, 1005, 1005, 1026, 1026, 1043, 1043, 1050, 1050, 1073, 1073, 1090, 1090, 1113, 1113, 1142, 1142, 1147, 1147, 1166, 1166, 1190, 1190, 1228, 1228], "q = (1/2, 1/2, 0)": [82, 82, 94, 94, 115, 115, 117, 117, 124, 124, 133, 133, 150, 150, 160, 160, 172, 172, 174, 174, 182, 182, 188, 188, 201, 201, 209, 209, 216, 216, 222, 222, 234, 234, 239, 239, 242, 242, 257, 257, 265, 265, 276, 276, 289, 289, 293, 293, 299, 299, 312, 312, 325, 325, 331, 331, 347, 347, 354, 354, 378, 378, 386, 386, 394, 394, 399, 399, 412, 412, 436, 436, 463, 463, 474, 474, 487, 487, 495, 495, 517, 517, 527, 527, 540, 540, 548, 548, 565, 565, 575, 575, 586, 586, 597, 597, 630, 630, 631, 631, 746, 746, 755, 755, 938, 938, 955, 955, 1016, 1016, 1023, 1023, 1041, 1041, 1052, 1052, 1077, 1077, 1089, 1089, 1112, 1112, 1137, 1137, 1151, 1151, 1165, 1165, 1195, 1195, 1221, 1221], "q = (0, 1/2, 1/2)": [84, 84, 93, 93, 110, 110, 114, 114, 120, 120, 126, 126, 144, 144, 162, 162, 163, 163, 173, 173, 187, 187, 191, 191, 193, 193, 210, 210, 214, 214, 229, 229, 235, 235, 235, 235, 249, 249, 255, 255, 269, 269, 270, 270, 290, 290, 298, 298, 305, 305, 318, 318, 334, 334, 340, 340, 348, 348, 364, 364, 372, 372, 379, 379, 393, 393, 396, 396, 410, 410, 422, 422, 464, 464, 470, 470, 491, 491, 492, 492, 518, 518, 526, 526, 543, 543, 548, 548, 569, 569, 582, 582, 591, 591, 591, 591, 629, 629, 631, 631, 745, 745, 750, 750, 936, 936, 952, 952, 1012, 1012, 1022, 1022, 1044, 1044, 1048, 1048, 1079, 1079, 1083, 1083, 1112, 1112, 1143, 1143, 1162, 1162, 1167, 1167, 1184, 1184, 1225, 1225], "q = (1/2, 1/2, 1/2)": [86, 86, 100, 100, 104, 104, 116, 116, 121, 121, 129, 129, 146, 146, 154, 154, 163, 163, 179, 179, 187, 187, 195, 195, 197, 197, 213, 213, 224, 224, 230, 230, 240, 240, 242, 242, 247, 247, 249, 249, 255, 255, 268, 268, 288, 288, 296, 296, 309, 309, 313, 313, 324, 324, 332, 332, 336, 336, 366, 366, 375, 375, 384, 384, 394, 394, 398, 398, 410, 410, 430, 430, 460, 460, 475, 475, 486, 486, 491, 491, 524, 524, 527, 527, 537, 537, 551, 551, 568, 568, 569, 569, 593, 593, 594, 594, 629, 629, 633, 633, 749, 749, 752, 752, 934, 934, 961, 961, 1004, 1004, 1024, 1024, 1044, 1044, 1047, 1047, 1080, 1080, 1084, 1084, 1109, 1109, 1141, 1141, 1157, 1157, 1163, 1163, 1193, 1193, 1224, 1224], "q = (1/2, 0, 0)": [88, 88, 88, 90, 91, 104, 110, 120, 129, 130, 134, 140, 141, 146, 153, 158, 160, 176, 180, 180, 183, 187, 190, 193, 204, 206, 208, 209, 212, 215, 228, 229, 231, 237, 240, 240, 243, 250, 255, 257, 258, 262, 266, 276, 282, 290, 291, 297, 305, 306, 308, 312, 323, 325, 334, 337, 339, 341, 366, 368, 375, 378, 384, 384, 392, 393, 396, 408, 411, 412, 421, 432, 455, 461, 475, 477, 482, 488, 493, 505, 516, 522, 525, 528, 541, 542, 543, 549, 566, 569, 579, 581, 585, 594, 597, 616, 617, 621, 633, 638, 737, 739, 754, 761, 937, 940, 948, 961, 1012, 1018, 1026, 1033, 1044, 1045, 1052, 1054, 1072, 1073, 1090, 1098, 1112, 1117, 1124, 1139, 1148, 1157, 1160, 1178, 1182, 1183, 1213, 1234]}, "dispersion_cm-1": {"(ζ, 0, 0)": {"ζ = 0": [0, 0, 0, 88, 93, 110, 112, 115, 124, 130, 142, 148, 152, 153, 157, 159, 162, "…", 1175, 1183, 1183, 1211, 1236], "ζ = 1/4*": [49, 50, 78, 91, 96, 106, 111, 125, 126, 132, 133, 141, 146, 154, 156, "…", 1169, 1177, 1192, 1212, 1234], "ζ = 1/2": [88, 88, 88, 90, 91, 104, 110, 120, 129, 130, 134, 140, 141, 146, 153, "…", 1178, 1182, 1183, 1213, 1234]}, "(0, ζ, 0)": {"ζ = 0": [0, 0, 0, 88, 93, 110, 115, 121, 126, 126, 143, 148, 153, 154, 157, 158, 159, "…", 1160, 1183, 1189, 1222, 1236], "ζ = 1/4*": [43, 47, 68, 89, 93, 100, 108, 117, 125, 129, 141, 146, 149, 154, 154, "…", 1168, 1175, 1194, 1222, 1230], "ζ = 1/2": [75, 75, 86, 86, 98, 98, 105, 105, 128, 128, 143, 143, 147, 147, 153, 153, 157, 157, 175, 175, 180, 180, 197, 197, 203, 203, 216, 216, 219, 219, "…", 1138, 1138, 1163, 1163, 1166, 1166, 1189, 1189, 1222, 1222]}, "(0, 0, ζ)": {"ζ = 0": [0, 0, 0, 88, 93, 110, 115, 116, 124, 126, 142, 148, 152, 153, 157, 158, 161, "…", 1171, 1183, 1183, 1236, 1240], "ζ = 1/4*": [40, 40, 73, 87, 90, 110, 111, 117, 122, 133, 136, 144, 145, 151, 158, "…", 1174, 1176, 1185, 1237, 1240], "ζ = 1/2": [71, 71, 75, 75, 108, 108, 110, 110, 130, 130, 145, 145, 148, 148, 159, 159, 162, 162, 170, 170, 175, 175, 179, 179, 206, 206, 215, 215, 219, 219, "…", 1142, 1142, 1156, 1156, 1166, 1166, 1181, 1181, 1238, 1238]}}, "density_of_states": {"bin_width_cm-1": 100, "percent_of_modes": [4, 15, 18, 14, 9, 12, 3, 3, 0, 3, 9, 7, 2]}, "mean_frequency_cm-1": 505, "mean_frequency_by_element_cm-1": {"Sr": 122, "Mg": 309, "P": 652, "O": 532}, "debye_temperature_of_the_mean_frequency_K": 968, "widest_gap_cm-1": 171, "branch_groups": [{"branches": 80, "range_cm-1": [0, 508], "kinetic_energy_percent": {"O": 60, "Mg": 22, "P": 11}}, {"branches": 4, "range_cm-1": [516, 528], "kinetic_energy_percent": {"O": 75, "P": 22}}, {"branches": 16, "range_cm-1": [535, 649], "kinetic_energy_percent": {"O": 74, "P": 22}}, {"branches": 4, "range_cm-1": [736, 761], "kinetic_energy_percent": {"O": 50, "P": 49}}, {"branches": 4, "range_cm-1": [932, 980], "kinetic_energy_percent": {"O": 81, "P": 19}}, {"branches": 8, "range_cm-1": [1000, 1056], "kinetic_energy_percent": {"O": 85, "P": 14}}, {"branches": 4, "range_cm-1": [1070, 1100], "kinetic_energy_percent": {"O": 63, "P": 37}}, {"branches": 12, "range_cm-1": [1109, 1249], "kinetic_energy_percent": {"O": 57, "P": 43}}], "zero_point_energy_meV_per_atom": 93.8, "vibrational_free_energy_meV_per_atom": {"50 K": 94, "100 K": 93, "200 K": 86, "298 K": 74, "600 K": 5, "1000 K": -138}, "vibrational_entropy_J_per_K_mol_atoms": {"50 K": 0.7, "100 K": 3.2, "200 K": 9.4, "298 K": 15.0, "600 K": 28.3, "1000 K": 39.8}, "isochoric_heat_capacity_J_per_K_mol_atoms": {"50 K": 1.8, "100 K": 5.9, "200 K": 12.2, "298 K": 16.1, "600 K": 21.4, "1000 K": 23.5}, "isochoric_specific_heat_at_298_K_J_per_g_K": 0.695, "mean_on_site_force_constant_N_per_m": {"Sr": 94, "Mg": 152, "P": 1051, "O": 371}, "rms_displacement_along_one_axis_at_298_K_Å": {"Sr": 0.089, "Mg": 0.077, "P": 0.065, "O": 0.085}, "rms_displacement_along_one_axis_at_0_K_Å": {"Sr": 0.042, "Mg": 0.051, "P": 0.039, "O": 0.056}, "rms_displacement_by_axis_at_298_K_Å": {"Sr": {"a": 0.078, "b": 0.097, "c": 0.083}, "Mg": {"a": 0.076, "b": 0.077, "c": 0.076}, "P": {"a": 0.065, "b": 0.068, "c": 0.061}, "O": {"a": 0.085, "b": 0.086, "c": 0.084}}}, "ground_state": {"method": "r²SCAN", "program": "dft", "energy_above_hull_meV_per_atom": 0, "magnetic_order": "none"}, "notes_on_the_results": {"notes": ["The zone's boundary is listed only where a wave doubles the cell. The softest mode there has 37% of its kinetic energy on O, 34% on Sr and 19% on P. Sr moves furthest."]}, "run_times": {"this_property": ["r²SCAN single point, 308 runs: from 9 s (44 atoms, 32 k-points) to 75 s (88 atoms, 16 k-points) on 16 vCPUs, summing to 2.3 h.", "r²SCAN DFPT permittivity and Born charges with their ground state (44 atoms, 3×3×3 k-mesh, further k-points of its own for the field's response): 37 s on 16 vCPUs (Intel Xeon).", "phonopy, phonon spectrum and thermal properties from given force constants (44 atoms): 18 s on 4 vCPUs (AMD EPYC).", "phonopy, phonon density of states from given force constants (44 atoms): 6 s on 4 vCPUs (AMD EPYC).", "phonopy, phonon dispersion from given force constants (44 atoms): 3 s on 4 vCPUs (AMD EPYC).", "Together these used 38 vCPU-hours."]}}